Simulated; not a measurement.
{"property": "local vibrational modes of a defect", "host": "silicon", "formula": "Si", "defect": "C on a site of Si paired with an interstitial H", "symbol": "C_Si–H_i", "charge": "+1", "space_group_of_the_host": "Fd-3m", "series": ["Local modes of an interstitial H paired with another defect, in silicon", "Local modes of C_Si–H_i in silicon, by charge", "Local modes of C_Si–H_i(+1) across hosts"], "method": "Every value is calculated by DFT, and not measured, in the plane-wave PAW program VASP 6.6.1, and is in the meta-GGA r²SCAN unless it's under another method's name. The cell has 216 sites, on the lattice of r²SCAN in our DFT code, with one mean-value k-point, a cutoff of 500 eV and the PAW files C_GW_new, H_GW and Si. Its charge has a uniform background, and its forces no correction for that. Each run began with a rough one in PBEsol, from neutral atoms, whose mismatch in charge can set off a BRMIX warning there. The form and spin that it starts from were the lowest at this charge in HSE06, in a search of many sites, shapes and spins in our DFT code, on an earlier build, in which this charge is stable for some Fermi levels. That leaves out states whose carrier spreads into the host's bands. Such a search misses a lower form in about 4% of cases. r²SCAN relaxed that start, and moved each light atom (H#2 and C#1) by ±0.02 Å along three axes. The other force constants began as the perfect supercell's in r²SCAN, with guessed springs for new bonds. Those that a local mode needs were then calculated, by further moves along it, until at least 95% of it lay along calculated moves. That analysis is by our own code. To compare methods, r²SCAN, the screened hybrid HSE06 and the GGAs PBEsol and RPBE were each set to relax the defect in a cell of 64 sites with one k-point, and to move it there along the highest of those modes, up to three (only the highest of a degenerate set), allowing for a small change in their shape. All keep that one lattice. Each method's own would change its values. A stretch's anharmonic levels solve Schrödinger's equation on r²SCAN's curve along that mode alone. That leaves out its coupling to bends, rotation and the neighbours' own motion, which matters most for H between two atoms or in a strong hydrogen bond. There is no dispersion term, spin–orbit coupling, temperature or zero-point expansion of the lattice.", "lab_check": "For modes of H, r²SCAN passed a check against 43 measured lines, mostly stretches, in Si, Ge, III–V and II–VI compounds and oxides. Taking the anharmonic fundamental where one is given, it was 3.3% off on average and 12% at worst, and its changes between defects in one host were 15% off, with the right sign in all 61 that were over 3%. Ten of those stretches have only a harmonic value, which was 5% too high on average. With the same anharmonic shifts, HSE06 was about 4% off (mostly too high), PBEsol 6% (mostly too low) and RPBE 3%. For modes of heavier atoms, r²SCAN passed a check against 45 measured lines in semiconductors, with none in an oxide. It found no mode for one. Its harmonic values of the rest were 2.0% off on average and 9% at worst, and its changes between defects in one host were 8% off, with the right sign in 269 of the 270 that were over 3%. HSE06 was about 2% off, and PBEsol and RPBE 3 to 4% too low. Over both H and heavier atoms, 45 isotope shifts were 4.6% off. Most of the measured lines were read in abstracts, reviews and tables, and no mode in a gap of the host's bands was among them.", "known_error": "In four defects in silicon, a 2×2×2 k-mesh changed the local modes in this cell by at most 1.3%. But it changed the two of H beside Pt by 6% and 25%, and H beside Ag didn't converge on it, so a defect with a deep level and a soft bond can be much further off. Harder PAW files at 950 eV changed 115 defects' modes by 0.5% on average and 7% at most. Moving every atom changed three defects' by at most 0.2%. A mode near a band's edge can count as local in one cell and not in another, and one can be missed if it's weakly localised, above all in a gap, or if it lies mostly on a displaced neighbour. Under 1,000 cm⁻¹ HSE06's values, which come from its forces, are now and then rough. ", "definitions": "A local mode here lies outside the perfect crystal's phonon bands (over 1% above their top, or in a gap and 2.5% clear of them), and has at least 30% of its kinetic energy on the light atoms and their neighbours. The defect's other atoms may have modes of their own, which are given apart, and only where they were calculated and lie over 2% above the bands. The point group is that of the atoms within about 3 Å of the defect, to 0.05 Å. Modes that it makes degenerate are given as one, at their mean, since the cell's shape and its k-points can split them, and can lower the point group too. Wavenumbers are harmonic unless they're called anharmonic, and are for each element's commonest isotope. Whether a mode shows in infrared absorption or Raman scattering isn't calculated. A light atom's force constants and own wavenumbers are with every other atom held, along its three principal axes, and aren't lines of a spectrum. Its quartiles are those of the wavenumbers among which its kinetic energy along that axis is shared once all atoms move. Inside the host's bands these are rough, since they rest mostly on the perfect crystal's force constants, and are no sharp lines. A small v is a vacancy.", "notes": ["In the search this charge was not stable in r²SCAN, so it may not occur in equilibrium."], "structure_in_r²SCAN": {"shape": "One C lies 0.38 Å from a 4-fold site of Si, with 1 H at 1.12 Å and 3 Si at 1.99 Å. One H lies between the sites, with 1 C at 1.12 Å and 4 Si at 2.15 to 2.49 Å. Those two atoms are 1.12 Å apart.", "point_group": "C3v", "atoms_Å": {"C#1": "0.000 0.000 0.000", "H#2": "0.644 -0.649 -0.643", "Si#3": "-1.045 -1.328 1.043", "Si#4": "-1.045 1.042 -1.328", "Si#5": "1.325 1.045 1.046"}, "largest_force_left_eV/Å": 0.009}, "electrons_in_r²SCAN": {"net_spin_μB": 0, "least_gap_within_one_spin_at_the_k_point_eV": 0.35, "energies_of_other_net_spins_above_it_unrelaxed_with_64_sites_eV": {"2 μB": 0.45}}, "top_of_the_host's_phonon_bands_in_r²SCAN": "519 cm⁻¹, from the force constants of a perfect cell of 216 sites.", "local_modes": [{"r²SCAN_wavenumber_cm⁻¹": 2658, "degeneracy": 1, "lies": "412% above the host's phonon bands", "motion": "It mainly stretches C#1–H#2.", "shares_of_its_kinetic_energy": {"H#2": 0.92, "C#1": 0.08}, "moves_for_a_longest_of_1": {"C#1": "-0.05 0.05 0.05", "H#2": "0.58 -0.58 -0.57"}, "changes_of_bonds_with_those_moves": {"C#1–H#2": 1.08}, "direction_of_H#2's_move": "0° from a ⟨111⟩ direction", "isotopes_in_r²SCAN": [{"change": "D in place of H at H#2", "wavenumber_cm⁻¹": 1952, "shift_cm⁻¹": -705.4, "ratio_of_H's_to_D's": 1.361}, {"change": "¹³C in place of ¹²C at C#1", "wavenumber_cm⁻¹": 2650, "shift_cm⁻¹": -7.8}], "anharmonic_in_r²SCAN": {"fundamental_cm⁻¹": 2422, "change_from_the_harmonic_%": -8.9, "first_overtone_cm⁻¹": 4579, "fundamental_with_D_cm⁻¹": 1827, "ratio_of_H's_to_D's": 1.325, "change_in_C#1–H#2_in_Å_and_energy_in_eV": ["-0.297 2.214", "-0.149 0.381", "0.000 0.000", "0.149 0.188", "0.297 0.529", "0.446 0.837", "0.595 1.067", "0.743 1.287"], "notes": ["Of the terms that are left out, the neighbours' giving way to its mean pull would by itself lower it by roughly 1%."]}, "by_method_with_64_sites_cm⁻¹": {"r²SCAN": 2701, "HSE06": 2808, "PBEsol": 2654, "RPBE": 2697, "r²SCAN on a shifted 2×2×2 k-mesh": 2631}, "methods'_range_as_%_of_their_mean": 5.7}, {"r²SCAN_wavenumber_cm⁻¹": 874, "degeneracy": 2, "split_in_this_cell_into_cm⁻¹": [875, 874], "lies": "68% above the host's phonon bands", "motion": "H#2 moves across its bond to C#1: a bend, or wag.", "shares_of_its_kinetic_energy": {"H#2": 0.85, "C#1": 0.12}, "isotopes_in_r²SCAN": [{"change": "D in place of H at H#2", "no_value": "It then mixes with other modes, or no longer counts as local."}, {"change": "¹³C in place of ¹²C at C#1", "wavenumber_cm⁻¹": 870, "shift_cm⁻¹": -4.0}], "by_method_with_64_sites_cm⁻¹": {"r²SCAN": 883, "HSE06": 874, "PBEsol": 846, "RPBE": 868, "r²SCAN on a shifted 2×2×2 k-mesh": 876}, "methods'_range_as_%_of_their_mean": 4.2}, {"r²SCAN_wavenumber_cm⁻¹": 612, "degeneracy": 2, "split_in_this_cell_into_cm⁻¹": [613, 611], "lies": "18% above the host's phonon bands", "shares_of_its_kinetic_energy": {"C#1": 0.65, "H#2": 0.09, "Si#5": 0.08, "Si#4": 0.08, "Si#3": 0.08}, "isotopes_in_r²SCAN": [{"change": "D in place of H at H#2", "wavenumber_cm⁻¹": 565, "shift_cm⁻¹": -47.1, "ratio_of_H's_to_D's": 1.084}, {"change": "¹³C in place of ¹²C at C#1", "wavenumber_cm⁻¹": 596, "shift_cm⁻¹": -15.8}], "by_method_with_64_sites_cm⁻¹": {"r²SCAN": 611, "HSE06": 625, "PBEsol": 617, "RPBE": 609, "r²SCAN on a shifted 2×2×2 k-mesh": 605}, "methods'_range_as_%_of_their_mean": 2.5}, {"r²SCAN_wavenumber_cm⁻¹": 549, "degeneracy": 1, "lies": "6% above the host's phonon bands", "shares_of_its_kinetic_energy": {"C#1": 0.46, "Si#3": 0.12, "Si#5": 0.11, "Si#4": 0.11, "H#2": 0.04}, "moves_for_a_longest_of_1": {"C#1": "0.58 -0.57 -0.58", "H#2": "0.56 -0.57 -0.56", "Si#3": "-0.23 0.08 0.23", "Si#4": "-0.22 0.22 0.08", "Si#5": "-0.08 0.22 0.22"}, "changes_of_bonds_with_those_moves": {"C#1–Si#3": 0.42, "C#1–Si#4": 0.39, "C#1–Si#5": 0.4}, "direction_of_C#1's_move": "1° from a ⟨111⟩ direction", "isotopes_in_r²SCAN": [{"change": "D in place of H at H#2", "wavenumber_cm⁻¹": 540, "shift_cm⁻¹": -9.2, "ratio_of_H's_to_D's": 1.017}, {"change": "¹³C in place of ¹²C at C#1", "wavenumber_cm⁻¹": 540, "shift_cm⁻¹": -9.3}]}], "light_atoms_in_r²SCAN": [{"atom": "H#2", "neighbours_Å": {"C#1": 1.118}, "principal_axes": [{"axis": "-0.58 0.58 0.57", "force_constant_eV/Å²": 24.2, "own_wavenumber_cm⁻¹": 2557, "quartiles_cm⁻¹": [2660, 2660, 2660]}, {"axis": "-0.57 -0.79 0.23", "force_constant_eV/Å²": 2.57, "own_wavenumber_cm⁻¹": 833, "quartiles_cm⁻¹": [870, 870, 870]}, {"axis": "0.58 -0.20 0.79", "force_constant_eV/Å²": 2.56, "own_wavenumber_cm⁻¹": 831, "quartiles_cm⁻¹": [870, 870, 870]}], "harmonic_zero_point_energy_saved_by_D_meV": 74}, {"atom": "C#1", "neighbours_Å": {"H#2": 1.118, "Si#3": 1.985, "Si#4": 1.985, "Si#5": 1.986}, "principal_axes": [{"axis": "-0.57 0.59 0.57", "force_constant_eV/Å²": 32.7, "own_wavenumber_cm⁻¹": 861, "quartiles_cm⁻¹": [400, 550, 550]}, {"axis": "0.72 0.03 0.69", "force_constant_eV/Å²": 15.9, "own_wavenumber_cm⁻¹": 600, "quartiles_cm⁻¹": [610, 610, 610]}, {"axis": "-0.39 -0.81 0.44", "force_constant_eV/Å²": 15.7, "own_wavenumber_cm⁻¹": 596, "quartiles_cm⁻¹": [610, 610, 610]}]}], "bonds_by_method_with_64_sites_Å": {"C#1–H#2": {"r²SCAN": 1.115, "HSE06": 1.111, "PBEsol": 1.126, "RPBE": 1.119, "r²SCAN on a shifted 2×2×2 k-mesh": 1.122}}, "host_crystal": {"primitive_cell_Å": ["0.0000 2.7221 -2.7221", "-2.7221 -2.7221 0.0000", "0.0000 2.7221 2.7221"], "supercell_matrices": {"216 sites": [[-3, -6, -3], [-3, 0, 3], [-3, 0, -3]], "64 sites": [[-2, -4, -2], [-2, 0, 2], [-2, 0, -2]]}}, "run_times": ["r²SCAN relaxation, force constants and local modes, in VASP, in the main cell (217 atoms): 7,650 s on 32 vCPUs (AMD EPYC).", "r²SCAN relaxation and displacements, in VASP, in the small cell (65 atoms): 369 s on 16 vCPUs (AMD EPYC).", "HSE06 relaxation and displacements, in VASP, in the small cell (65 atoms): 477 s on 16 vCPUs (Intel Xeon).", "PBEsol relaxation and displacements, in VASP, in the small cell (65 atoms): 120 s on 16 vCPUs (AMD EPYC).", "RPBE relaxation and displacements, in VASP, in the small cell (65 atoms): 142 s on 16 vCPUs (AMD EPYC).", "r²SCAN relaxation and displacements, in VASP, in the small cell, on a 2×2×2 k-mesh (65 atoms): 1,008 s on 16 vCPUs (AMD EPYC).", "r²SCAN single point at another spin, in VASP, in the small cell (65 atoms): 72 s on 16 vCPUs (AMD EPYC)."]}